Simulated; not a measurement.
{"reaction": "HfH3(CH3O) + AlH3 → HfH4 + AlH2(CH3O)", "what": "Exchange of ligands in the gas: CH3O on Hf changes places with H on the Al of AlH3.", "about": "One reaction of two uncharged molecules in the gas. The first is a precursor for atomic layer or chemical vapour deposition, a fragment of one or the product of its earlier exchanges, and the other a co-reactant, etchant, by-product or radical that it may meet. Such reactions run where doses overlap, and are only analogues of those on a surface. The reaction was listed by rule, so the same pair may react faster in another way, and its molecules may never have been made. Each is taken as a monomer, though some, such as BH3 and many of Al's, dimerise. Formulas show which atoms are joined, and no multiple bonds.", "method": {"program": "PySCF 2.15.1, in Gaussian basis sets with density fitting. Elements beyond Kr have scalar-relativistic core potentials, and lighter ones no relativity.", "search": "The learned potential OrbMol-v2 searched each molecule's shapes, conformers and spins. It sought the path from random guesses with the bonds half made, and by drawing the free molecules together, and followed each saddle down on both sides. Isomers of one complex are taken to interconvert freely.", "structures": "The lowest few forms of each molecule and the lowest path's saddles were relaxed in ωB97X-D3(BJ), in def2-TZVP with def2-SVP on C and H. So were that path's intermediates, and the reactants' complex and the deepest one where the potential binds them by over 34 kJ/mol, in one whole spin. That functional also gave the harmonic vibrations (by finite differences), the dipoles, the Mayer bond orders and the Hirshfeld charges, whose free atoms are spherical, spin-restricted Hartree–Fock ones.", "energies": "Single points on those structures in def2-TZVPD, with no counterpoise correction. ωB97M-V is the main method, and each molecule has the spin that is lowest in it. Open shells are unrestricted, and so is a singlet saddle, pair's complex or molecule with a partly filled d shell, where ωB97X-D3(BJ) finds that lower. Those states were tested for stability only in that functional, from which the others start. The d⁰ molecules of Cr, Ru and Os were tested too, unless a doubt says otherwise, but are taken as open shells only where all four functionals prefer that by 8 kJ/mol or more, since exact exchange favours it. Other singlet molecules are restricted and untested. r²SCAN has no exact exchange, and usually puts barriers too low. Spin–orbit coupling is left out, but for the levels of free O, OH and halogen atoms, which are from separate first-order PBE0 runs in our DFT code.", "CCSD(T)": "On restricted Hartree–Fock orbitals with a frozen core, in def2-TZVPP, plus MP2's change on going to def2-QZVPP. It isn't extrapolated to a complete basis. Transition metals' outer s and p shells, and the d shells of Ga to Br and In to I, are correlated in these valence bases with no counterpoise correction, which overbinds their saddles and complexes (by up to 26 kJ/mol, or 39%, in a few tests in MP2).", "thermal_terms": "Ideal gases at 1 bar, of rigid rotors with unscaled harmonic vibrations, each in one conformer. The entropy of modes under about 100 cm⁻¹ is damped by Grimme's formula. All the methods share these terms.", "rates": "Transition-state theory from the free reactants over each saddle, with Eckart's tunnelling. That is in series with their meeting, as hard spheres 5 Å across, and with the products' parting, by detailed balance with such a meeting (or for a single product, with its falling apart at kT/h). They're forward rates, in the limit of high pressure, with any complex in a steady state. An error of 10 kJ/mol changes one eightfold at 300 °C. The shared entropies' error can be tenfold too, and isn't in the spread."}, "known_errors": ["Against measurements on small molecules, ωB97M-V missed three of our five marks. Its reaction enthalpies are off by 7 kJ/mol on average (8%) in 27 cases with no transition metal, which passed, and by 20 (24%) in 14 with one, which missed. Its 16 rates of abstraction are off threefold on average, which passed. Its 12 other rates are off twentyfold, and their changes between like cases by 106%, which missed. The worst are its only two of transition metals: Ti(NMe2)4 with NH3 is ten million times too slow, for no known reason, and Fe(CO)4 with H2, which changes spin, 20,000 times too fast. Its 20 activation energies are off by 7 kJ/mol (42%), which missed. In that order CCSD(T), which lacks that Ti case, is off by 6%, 16%, elevenfold, eightfold and 21%. Four more cases have no calculated rate. Nearly all the rates are of silanes and germanes, and none is of Mo, W, Ru, Rh or Ir, nor of an exchange between centres, a silylation, an addition to an oxo or a transfer of O.", "In 47 random cases with a rate, most of them small, a separate search from other random starts gave one over ten times higher in 1 (2%), by 300,000 times, and over ten times lower in 2.", "DFT refines only the potential's lowest saddle for a stage, unless that fails. "], "molecules": {"HfH3(CH3O)": {"spin": "singlet", "reacting_bonds": ["Hf–O 1.88 Å, order 1.14"], "charges_e": ["Hf +0.73"], "dipole_D": 2.43, "symmetry_number": 3}, "AlH3": {"spin": "singlet", "reacting_bonds": ["Al–H 1.59 Å, order 0.95"], "charges_e": ["Al +0.49"], "dipole_D": 0.0, "symmetry_number": 6}, "HfH4": {"spin": "singlet", "reacting_bonds": ["Hf–H 1.85 Å, order 0.96"], "charges_e": ["Hf +0.76"], "dipole_D": 0.01, "symmetry_number": 12}, "AlH2(CH3O)": {"spin": "singlet", "reacting_bonds": ["Al–O 1.69 Å, order 1.17"], "charges_e": ["Al +0.56"], "dipole_D": 1.04, "symmetry_number": 1}}, "reaction_enthalpy_at_298_K_kJ_mol": {"ωB97M-V": 85.3, "PW6B95-D3(BJ)": 88.0, "PBE0-D3(BJ)": 88.2, "r²SCAN-D4": 88.2, "CCSD(T)": 93.2, "range": "7.9 kJ/mol, 9% of their mean size", "signs": "agree"}, "of_which_zero_point_kJ_mol": 1.4, "reaction_entropy_at_298_K_J_mol_K": -0.8, "ωB97M-V_reaction_free_energy_at_1_bar_kJ_mol": {"100 °C": 85.2, "200 °C": 84.8, "300 °C": 84.3, "400 °C": 83.7}, "paths": [{"whole_spin": "singlet", "tries": 64, "path": "The lowest found. A lower one may exist.", "stages": [{"saddle_between": "the reactants' complex and the products' complex, by descents in DFT", "imaginary_mode_cm-1": "304i", "enthalpy_over_the_free_reactants_at_298_K_kJ_mol": {"ωB97M-V": -51.0, "PW6B95-D3(BJ)": -60.7, "PBE0-D3(BJ)": -59.4, "r²SCAN-D4": -58.4, "CCSD(T)": -54.8, "range": "9.7 kJ/mol, 17% of their mean size", "signs": "agree"}, "of_which_zero_point_kJ_mol": 13.6, "entropy_at_298_K_J_mol_K": -151.2, "parting": ["Hf–O 1.93 Å, order 0.93", "Al–H 2.11 Å, order 0.18"], "forming": ["Hf–H 1.87 Å, order 0.79", "Al–O 2.29 Å, order 0.24"], "other_bonds_between_the_two": ["Hf–Al 2.81 Å, order 0.31", "H–Al 1.68 Å, order 0.58"], "charge_on_the_first_reactants_atoms_e": 0.11, "structure_Å": "Hf 0.00 0.00 0.00; C 2.85 -0.05 1.67; H 3.72 0.12 1.02; H 2.92 0.61 2.55; H 2.84 -1.10 2.00; O 1.65 0.24 0.96; H -0.40 1.87 0.83; H -1.48 -0.13 1.13; H -0.08 -1.41 -1.27; Al 1.17 2.46 0.70; H 1.80 2.63 2.15; H 0.61 1.42 -1.05; H 1.58 3.57 -0.35"}], "lowest_complexes_found": [{"what": "the reactants' complex", "enthalpy_over_the_free_reactants_at_298_K_kJ_mol": {"ωB97M-V": -163.1, "PW6B95-D3(BJ)": -175.8, "PBE0-D3(BJ)": -174.9, "r²SCAN-D4": -177.2, "range": "14.1 kJ/mol, 8% of their mean size", "signs": "agree"}, "entropy_at_298_K_J_mol_K": -138.8, "parting": ["Hf–O 1.89 Å, order 1.14", "Al–H 1.67 Å, order 0.61"], "forming": ["Hf–H 2.11 Å, order 0.34", "Al–O 4.09 Å, order 0.00"], "other_bonds_between_the_two": ["Hf–Al 2.67 Å, order 0.48", "Hf–H 2.24 Å, order 0.24", "H–Al 1.67 Å, order 0.61"], "charge_on_the_first_reactants_atoms_e": -0.07}]}], "rates": {"°C": [100, 200, 300, 400], "log10_rate_constant_cm3_per_molecule_and_s": {"ωB97M-V": [-21.4, -18.8, -17.1, -15.8], "PW6B95-D3(BJ)": [-21.8, -19.1, -17.3, -16.1], "PBE0-D3(BJ)": [-21.8, -19.1, -17.3, -16.1], "r²SCAN-D4": [-21.8, -19.1, -17.3, -16.1], "CCSD(T)": [-22.5, -19.7, -17.8, -16.5], "range": [1.1, 0.9, 0.7, 0.7]}, "ωB97M-V_log10_chance_per_collision": [-12.0, -9.5, -7.8, -6.6], "ωB97M-V_limited_at_300_°C_by": "the products' parting, so this is only a ceiling, and the need to line up can make the real rate far lower", "ωB97M-V_tunnelling_factor_at_the_highest_saddle": [1.0, 1.0, 1.0, 1.0]}, "doubts": ["Some of these results are doubtful; see the notes after them."], "notes_on_the_results": {"doubts": ["Its highest saddle lies below the free reactants in electronic energy, where transition-state theory overstates the rate. No barrier was sought on the way into the complex before it.", "At 100 °C and 1 bar a complex's free energy in ωB97M-V is 111 kJ/mol under both the free reactants' and the products'. So once collisions have cooled it the pair can be held there, and the products may come far more slowly than this rate, which counts only free reactants."]}, "run_times": ["search over shapes, conformers and spins, with the learned potential OrbMol-v2, 4 runs (4 to 9 atoms): 13 to 17 s each on 4 vCPUs (AMD EPYC, Intel Xeon).", "ωB97X-D3(BJ) relaxations and vibrations, and single points in four functionals, in PySCF, 4 runs (4 to 9 atoms): 15 to 253 s each on 4 vCPUs (AMD EPYC, Intel Xeon).", "search for a reaction's path, with the learned potential OrbMol-v2 (13 atoms): 274 s on 16 vCPUs (AMD EPYC).", "ωB97X-D3(BJ) saddle search and vibrations, and single points in four functionals, in PySCF (13 atoms): 702 s on 8 vCPUs (AMD EPYC).", "ωB97X-D3(BJ) relaxation of a complex, its vibrations, and single points in four functionals, in PySCF (13 atoms): 454 s on 8 vCPUs (AMD EPYC).", "CCSD(T) in a triple-zeta basis, and MP2 in that and a quadruple-zeta one, in PySCF, 2 runs (9 to 13 atoms): 240 to 627 s each on 8 vCPUs (AMD EPYC).", "CCSD(T) in a triple-zeta basis, and MP2 in that and a quadruple-zeta one, in PySCF, 3 runs (4 to 8 atoms): 7 to 126 s each on 4 vCPUs (AMD EPYC, Intel Xeon)."]}